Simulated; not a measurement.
{"material": "P6₃/mmc WS₂(0001) on P-3m1 SrMg₂Sb₂(0001)", "family": "junctions of semiconductors and insulators", "design": {"substrate": "SrMg2Sb2", "film": "WS2", "fit": 1}, "method": "One abrupt interface between two stoichiometric slabs in vacuum, at 0 K, with the film strained to the substrate. Indices are on the axes of each space group's standard setting. Each crystal was relaxed beforehand in r²SCAN+rVV10 in VASP. The learned potential PET-MAD ranked its faces and endings, and with D3 chose the arrangement, and but for magnetic metals and some other magnets set the film's thinning and inner displacements and each slab's far face, which DFT holds as they are. r²SCAN+rVV10 in our DFT code (PAW, 480 eV, dipole correction) relaxed up to 6 Å on each side of the interface, and the same atoms of each slab alone, for up to three pairs of endings. The values are those of the pair with the highest work of separation less the cost of its two cuts, which is the potential's less what the bare slabs gain in DFT. Band edges are those of the unstrained bulk crystals in HSE06, plus any spin–orbit shift from r²SCAN in VASP, lined up by the atoms' potentials in each slab's middle, and followed to the interface along any field there.", "check_against_measurements": {"summary": "The valence offsets were compared with published measurements on 103 pairs, whatever face was measured, and the conduction offsets on 40, many of them derived from measured gaps. They were 0.91 and 0.93 eV off (root mean square). Half of the valence offsets were within 0.38 eV, but 19 missed by over 1 eV, and the worst by 3.9 eV. Sorted afterwards, those with a face that is said to be made neutral by a partly filled plane, or with a warning of a field, did no better than predicting no change, and those with a gap of over 6 eV were about 1.2 eV off. The work and the dipole are unchecked. About a fifth of the library was added after this comparison: most of its magnets, ordered alloys and semimetals, every crystal of over 24 atoms, and those with Pr, Nd or a noble gas.", "properties": {"valence offset": {"bar": "missed, with a mean error in a change of 0.92 eV, against a bar of 0.35 and 1.76 for predicting no change", "least_change_taken_as_resolved": "0.95 eV"}, "conduction offset": {"bar": "missed, with a mean error in a change of 0.70 eV, against a bar of 0.35 and 1.42 for predicting no change", "least_change_taken_as_resolved": "0.95 eV"}}}, "warnings": ["Nothing tests how far the two crystals would react in time, or whether this interface could be grown. Other faces, endings or oxygen contents can give very different values."], "substrate": {"formula": "SrMg2Sb2", "space_group": "P-3m1", "lattice_lengths_A": [4.714, 4.714, 7.824], "face": "(0001)", "cells_in_the_ending": 1, "outer_planes_before_relaxing": "Mg, Sb at 0.9 Å, Sr at 2.9 Å", "on_the_relaxed_bare_face": "each element's outermost atom lies at a depth of 0.0 Å for Mg, 0.6 Å for Sb and 2.7 Å for Sr", "hse06_gap_eV": 1.29, "r2scan_rvv10_gap_without_spin_orbit_coupling_eV": 1.3, "spin_orbit_coupling_included": true, "bare_ionisation_energy_eV": 4.08, "bare_electron_affinity_eV": 2.78}, "film": {"formula": "WS2", "space_group": "P6_3/mmc", "lattice_lengths_A": [3.167, 3.167, 12.419], "face": "(0001)", "cells_in_the_ending": 1, "outer_planes_before_relaxing": "S, W at 1.6 Å", "on_the_relaxed_bare_face": "each element's outermost atom lies at a depth of 0.0 Å for S and 1.6 Å for W", "note": "The lattice lengths are the unstrained crystal's, and the bare levels the strained film's.", "hse06_gap_eV": 1.5, "r2scan_rvv10_gap_without_spin_orbit_coupling_eV": 1.11, "spin_orbit_coupling_included": true, "bare_ionisation_energy_eV": 5.41, "bare_electron_affinity_eV": 3.91}, "fit": "9 cells of WS₂(0001) on 4 of SrMg₂Sb₂(0001), with [1-210] along [11-20], in 77.0 Å² and 168 atoms; the film is strained by −0.8% and −0.8% in the plane and +0.9% along its normal", "values": {"valence_offset_eV": -1.21, "conduction_offset_eV": -1.0, "work_of_separation_J_per_m2": 0.38, "shortest_distance_across_A": 2.81, "interface_dipole_eV": 0.12, "alignment": "staggered (type II), with the lower conduction edge in WS₂ and the higher valence edge in SrMg₂Sb₂"}, "standard_errors": {}, "definitions": {"valence_offset_eV": "The film's valence edge less the substrate's.", "conduction_offset_eV": "The film's conduction edge less the substrate's.", "work_of_separation_J_per_m2": "The energy to part the interface into two relaxed slabs, with the film still strained.", "shortest_distance_across_A": "The shortest distance between an atom of the substrate and one of the film.", "interface_dipole_eV": "How far joining raises the film's levels against the substrate's, from where a common vacuum level puts them."}, "search": ["the learned potential PET-MAD, with D3's dispersion, relaxed 32 placings, and has a work of separation of 0.65 J/m² for this one", "SrMg₂Sb₂ ends, before relaxing and in one cell of its face, in Mg, Sb at 0.9 Å, Sr at 2.9 Å", "WS₂ ends, before relaxing and in one cell of its face, in S, W at 1.6 Å"], "other_endings": [], "bonding": "shortest distance across 2.81 Å (S–Mg, the film's atom first); contacts within 1.17 times their covalent radii and 0.7 Å of both atoms' shortest: S–Mg 2.6 per nm² at 2.81–2.86 Å", "structure": {"cell_A": [[9.427, 0.0, 0.0], [-4.714, 8.164, 0.0], [0.0, 0.0, 60.48]], "symbols": "Mg Sb Sr Sb Mg Mg Sb Sr Sb Mg Mg Sb Sr Sb Mg Mg Sb Sr Sb Mg Mg Sb Sr Sb Mg Mg Sb Sr Sb Mg Mg Sb Sr Sb Mg Mg Sb Sr Sb Mg Mg Sb Sr Sb Mg Mg Sb Sr Sb Mg Mg Sb Sr Sb Mg Mg Sb Sr Sb Mg S W S S W S S W S S W S S W S S W S S W S S W S S W S S W S S W S S W S S W S S W S S W S S W S S W S S W S S W S S W S S W S S W S S W S S W S S W S S W S S W S S W S S W S S W S S W S S W S S W S S W S S W S S W S", "substrate_atoms": 60, "positions_from_the_learned_potential_A": [[2.35, 1.36, 7.47], [-0.0, 2.72, 8.03], [0.0, 0.0, 10.13], [2.36, 1.36, 12.13], [-0.0, 2.72, 13.02], [2.36, 1.36, 15.03], [-0.0, 2.72, 15.92], [0.0, 0.0, 17.94], [2.36, 1.36, 19.95], [-0.0, 2.72, 20.85], [2.36, 1.36, 22.85], [-0.0, 2.72, 23.75], [-0.0, 0.01, 25.8], [2.34, 1.36, 27.75], [-0.0, 2.72, 28.71], [-0.0, 5.45, 7.47], [-2.36, 6.81, 8.03], [-2.35, 4.08, 10.13], [-0.0, 5.44, 12.13], [-2.36, 6.8, 13.02], [-0.0, 5.44, 15.03], [-2.36, 6.8, 15.92], [-2.36, 4.08, 17.94], [-0.0, 5.44, 19.95], [-2.36, 6.8, 20.85], [-0.0, 5.44, 22.85], [-2.36, 6.8, 23.75], [-2.34, 4.06, 25.8], [-0.0, 5.41, 27.75], [-2.41, 6.76, 28.59], [7.07, 1.36, 7.47], [4.71, 2.72, 8.03], [4.72, 0.0, 10.13], [7.07, 1.36, 12.13], [4.71, 2.72, 13.02], [7.07, 1.36, 15.03], [4.71, 2.72, 15.92], [4.71, -0.0, 17.94], [7.07, 1.36, 19.95], [4.71, 2.72, 20.85], [7.07, 1.36, 22.85], [4.71, 2.72, 23.75], [-0.0, 8.16, 25.83], [7.08, 1.36, 27.75], [4.71, 2.76, 28.57], [4.71, 5.45, 7.47], [2.35, 6.81, 8.03], [2.36, 4.08, 10.13], [4.71, 5.44, 12.13], [2.36, 6.8, 13.02], [4.71, 5.44, 15.03], [2.36, 6.8, 15.92], [2.36, 4.08, 17.94], [4.71, 5.44, 19.95], [2.36, 6.8, 20.85], [4.71, 5.44, 22.85], [2.36, 6.8, 23.75], [2.34, 4.06, 25.79], [4.71, 5.43, 27.64], [2.4, 6.76, 28.58], [4.67, 7.13, 53.01], [-0.04, 0.78, 51.44], [4.67, 7.13, 49.87], [-0.04, 0.78, 46.81], [4.67, 7.13, 45.24], [-0.04, 0.78, 43.67], [4.67, 7.13, 40.55], [-0.04, 0.78, 38.98], [4.67, 7.13, 37.41], [-0.04, 0.78, 34.34], [4.67, 7.15, 32.74], [-0.04, 0.82, 31.19], [1.53, 1.69, 53.01], [1.53, 3.5, 51.44], [1.53, 1.68, 49.87], [1.53, 3.5, 46.81], [1.53, 1.69, 45.24], [1.53, 3.5, 43.67], [1.53, 1.69, 40.55], [1.53, 3.51, 38.98], [1.53, 1.69, 37.41], [1.54, 3.52, 34.34], [1.53, 1.7, 32.78], [1.5, 3.5, 31.19], [3.1, 4.41, 53.01], [3.1, 6.22, 51.44], [3.1, 4.41, 49.87], [3.1, 6.22, 46.81], [3.1, 4.41, 45.24], [3.1, 6.22, 43.67], [3.1, 4.41, 40.55], [3.1, 6.23, 38.98], [3.1, 4.41, 37.41], [3.12, 6.23, 34.33], [3.1, 4.42, 32.74], [3.07, 6.26, 31.19], [-1.61, 7.13, 53.01], [3.1, 0.78, 51.44], [-1.61, 7.13, 49.87], [3.1, 0.78, 46.81], [-1.61, 7.13, 45.24], [3.1, 0.78, 43.67], [-1.61, 7.13, 40.55], [3.1, 0.78, 38.98], [-1.61, 7.13, 37.41], [3.09, 0.8, 34.38], [-1.6, 7.15, 32.82], [3.12, 0.78, 31.25], [4.67, 1.69, 53.01], [4.67, 3.5, 51.44], [4.67, 1.68, 49.87], [4.67, 3.5, 46.81], [4.67, 1.69, 45.24], [4.67, 3.5, 43.67], [4.67, 1.69, 40.55], [4.67, 3.51, 38.98], [4.67, 1.69, 37.41], [4.67, 3.54, 34.32], [4.67, 1.69, 32.81], [4.68, 3.48, 31.19], [6.24, 4.41, 53.01], [-3.18, 6.22, 51.44], [6.24, 4.41, 49.87], [-3.18, 6.22, 46.81], [6.24, 4.41, 45.24], [-3.18, 6.22, 43.67], [6.24, 4.41, 40.55], [-3.18, 6.23, 38.98], [6.24, 4.41, 37.41], [-3.2, 6.22, 34.33], [6.25, 4.42, 32.74], [-3.14, 6.26, 31.19], [1.53, 7.13, 53.01], [6.24, 0.78, 51.44], [1.53, 7.13, 49.87], [6.24, 0.78, 46.81], [1.53, 7.13, 45.24], [6.24, 0.78, 43.67], [1.53, 7.13, 40.55], [6.24, 0.78, 38.98], [1.53, 7.13, 37.41], [6.25, 0.8, 34.38], [1.52, 7.15, 32.81], [6.23, 0.78, 31.24], [7.82, 1.69, 53.01], [-1.61, 3.5, 51.44], [7.81, 1.68, 49.87], [-1.61, 3.5, 46.81], [7.81, 1.69, 45.24], [-1.61, 3.5, 43.67], [7.81, 1.69, 40.55], [-1.61, 3.51, 38.98], [7.81, 1.69, 37.41], [-1.62, 3.52, 34.34], [7.82, 1.7, 32.78], [-1.59, 3.5, 31.19], [-0.04, 4.41, 53.01], [-0.04, 6.22, 51.44], [-0.04, 4.41, 49.87], [-0.04, 6.22, 46.81], [-0.04, 4.41, 45.24], [-0.04, 6.22, 43.67], [-0.04, 4.41, 40.55], [-0.04, 6.23, 38.98], [-0.04, 4.41, 37.41], [-0.04, 6.23, 34.38], [-0.04, 4.42, 32.78], [-0.04, 6.26, 31.25]], "relaxed_positions_A": [[2.35, 1.36, 7.47], [-0.0, 2.72, 8.03], [0.0, 0.0, 10.13], [2.36, 1.36, 12.13], [0.0, 2.72, 13.02], [2.36, 1.36, 15.03], [0.0, 2.72, 15.92], [0.0, 0.0, 17.94], [2.36, 1.36, 19.95], [0.0, 2.72, 20.85], [2.36, 1.36, 22.85], [0.0, 2.72, 23.75], [-0.0, 0.01, 25.74], [2.35, 1.36, 27.82], [-0.0, 2.72, 28.54], [-0.0, 5.45, 7.47], [-2.36, 6.81, 8.03], [-2.35, 4.08, 10.13], [0.0, 5.44, 12.13], [-2.36, 6.8, 13.02], [0.0, 5.44, 15.03], [-2.36, 6.8, 15.92], [-2.36, 4.08, 17.94], [0.0, 5.44, 19.95], [-2.36, 6.8, 20.85], [0.0, 5.44, 22.85], [-2.36, 6.8, 23.75], [-2.35, 4.07, 25.74], [-0.0, 5.44, 27.82], [-2.4, 6.78, 28.51], [7.07, 1.36, 7.47], [4.71, 2.72, 8.03], [4.72, 0.0, 10.13], [7.07, 1.36, 12.13], [4.71, 2.72, 13.02], [7.07, 1.36, 15.03], [4.71, 2.72, 15.92], [4.71, 0.0, 17.94], [7.07, 1.36, 19.95], [4.71, 2.72, 20.85], [7.07, 1.36, 22.85], [4.71, 2.72, 23.75], [-0.0, 8.16, 25.76], [7.07, 1.36, 27.82], [4.71, 2.76, 28.52], [4.71, 5.45, 7.47], [2.35, 6.81, 8.03], [2.36, 4.08, 10.13], [4.71, 5.44, 12.13], [2.36, 6.8, 13.02], [4.71, 5.44, 15.03], [2.36, 6.8, 15.92], [2.36, 4.08, 17.94], [4.71, 5.44, 19.95], [2.36, 6.8, 20.85], [4.71, 5.44, 22.85], [2.36, 6.8, 23.75], [2.35, 4.07, 25.74], [4.71, 5.44, 27.72], [2.39, 6.78, 28.51], [4.67, 7.14, 53.13], [-0.04, 0.79, 51.56], [4.67, 7.14, 49.99], [-0.04, 0.79, 46.94], [4.67, 7.14, 45.37], [-0.04, 0.79, 43.8], [4.67, 7.15, 40.67], [-0.04, 0.8, 39.1], [4.67, 7.15, 37.53], [-0.04, 0.79, 34.39], [4.67, 7.15, 32.8], [-0.04, 0.81, 31.23], [1.53, 1.7, 53.13], [1.53, 3.51, 51.56], [1.53, 1.7, 49.99], [1.53, 3.51, 46.94], [1.53, 1.7, 45.37], [1.53, 3.51, 43.8], [1.53, 1.7, 40.67], [1.53, 3.52, 39.1], [1.53, 1.7, 37.53], [1.54, 3.52, 34.39], [1.53, 1.7, 32.83], [1.51, 3.51, 31.24], [3.1, 4.42, 53.13], [3.1, 6.23, 51.56], [3.1, 4.42, 49.99], [3.1, 6.24, 46.94], [3.1, 4.42, 45.37], [3.1, 6.24, 43.8], [3.1, 4.42, 40.67], [3.1, 6.24, 39.1], [3.1, 4.42, 37.53], [3.12, 6.23, 34.39], [3.1, 4.42, 32.8], [3.08, 6.26, 31.24], [-1.61, 7.14, 53.13], [3.1, 0.79, 51.56], [-1.61, 7.14, 49.99], [3.1, 0.79, 46.94], [-1.61, 7.14, 45.37], [3.1, 0.79, 43.8], [-1.61, 7.15, 40.67], [3.1, 0.8, 39.1], [-1.61, 7.15, 37.53], [3.09, 0.8, 34.43], [-1.6, 7.15, 32.87], [3.11, 0.79, 31.29], [4.67, 1.7, 53.13], [4.67, 3.51, 51.56], [4.67, 1.7, 49.99], [4.67, 3.51, 46.94], [4.67, 1.7, 45.37], [4.67, 3.51, 43.8], [4.67, 1.7, 40.67], [4.67, 3.52, 39.1], [4.67, 1.7, 37.53], [4.67, 3.54, 34.38], [4.67, 1.69, 32.86], [4.67, 3.49, 31.24], [6.24, 4.42, 53.13], [-3.18, 6.23, 51.56], [6.24, 4.42, 49.99], [-3.18, 6.24, 46.94], [6.24, 4.42, 45.37], [-3.18, 6.24, 43.8], [6.24, 4.42, 40.67], [-3.18, 6.24, 39.1], [6.24, 4.42, 37.53], [-3.2, 6.23, 34.39], [6.25, 4.42, 32.8], [-3.15, 6.26, 31.24], [1.53, 7.14, 53.13], [6.24, 0.79, 51.56], [1.53, 7.14, 49.99], [6.24, 0.79, 46.94], [1.53, 7.14, 45.37], [6.24, 0.79, 43.8], [1.53, 7.15, 40.67], [6.24, 0.8, 39.1], [1.53, 7.15, 37.53], [6.25, 0.8, 34.43], [1.52, 7.15, 32.86], [6.23, 0.79, 31.28], [7.82, 1.7, 53.13], [-1.61, 3.51, 51.56], [7.81, 1.7, 49.99], [-1.61, 3.51, 46.94], [7.81, 1.7, 45.37], [-1.61, 3.51, 43.8], [7.81, 1.7, 40.67], [-1.61, 3.52, 39.1], [7.81, 1.7, 37.53], [-1.62, 3.52, 34.39], [7.81, 1.7, 32.83], [-1.6, 3.51, 31.23], [-0.04, 4.42, 53.13], [-0.04, 6.23, 51.56], [-0.04, 4.42, 49.99], [-0.04, 6.24, 46.94], [-0.04, 4.42, 45.37], [-0.04, 6.24, 43.8], [-0.04, 4.42, 40.67], [-0.04, 6.24, 39.1], [-0.04, 4.42, 37.53], [-0.04, 6.23, 34.44], [-0.04, 4.43, 32.84], [-0.04, 6.25, 31.29]], "largest_force_eV_per_A": 0.015}, "run_times": ["structure search with the learned potential PET-MAD and D3 (168 atoms): 127 s on 16 vCPUs (AMD EPYC).", "r²SCAN+rVV10 potentials and edges of a bulk crystal in our DFT code, 2 runs (5 to 6 atoms): 6 to 7 s each on 16 vCPUs (AMD EPYC).", "HSE06 band edges of a bulk crystal in our DFT code, 2 runs (5 to 6 atoms): 10 to 12 s each on 16 vCPUs (AMD EPYC).", "r²SCAN+rVV10 relaxation of a slab in our DFT code, 3 runs (60 to 168 atoms): 52 to 320 s each on 16 vCPUs (AMD EPYC, Intel Xeon).", "r²SCAN+rVV10 single point of a slab in our DFT code (168 atoms): 494 s on 60 vCPUs (Intel Xeon).", "r²SCAN+rVV10 single point of a slab in our DFT code, 2 runs (60 to 108 atoms): 132 to 136 s each on 16 vCPUs (AMD EPYC, Intel Xeon)."]}